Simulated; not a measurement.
{"formula": "Cs2ReH9", "space_group": "P-62m", "property": "orbital make-up of the electronic states", "method": {"name": "r²SCAN, with Löwdin's projections of the states", "program": "our DFT code", "known_error": "In our tests on 61 crystals, our DFT code and VASP agreed within 0.05 eV on a centre and 1 point on a share nine times in ten, but another choice of orbitals often changes a share by 10 to 60% of itself, and typically moves a centre by 0.1 eV, or by 0.3 for an early metal's d and 0.7 for a metal's p."}, "notes": ["Our DFT code projects the states on free atoms' orbitals, made orthogonal by Löwdin's method, and our own script averages over energy, so counts and shares are approximate.", "A shell's centre is the mean energy of the middle 80% of its filled states, over all its element's atoms, and its marks are the means around their 10% and 90% points. Its count includes its share of the bonds, so a formally empty shell has one too.", "Energies are from the valence-band top, and states are counted down to −12 eV, or −17 for Cs 5p. A shell may have gaps between its marks, so its centre is a mean and needn't be a level. Weight in a distant band can pull a mark far out, and the centre too.", "The shares of the highest filled and the lowest empty state are means over any states that are degenerate with them. Those within 0.3 eV can differ, since a flatter band nearby can outweigh that state.", "The empty d shell of Cs isn't projected on, so the other atoms' shares take in part of that weight.", "These states are calculated without spin–orbit coupling, which would split Cs 5p and Re 5d.", "The remaining notes are on the crystal's structure and ground state.", "The gap in r²SCAN is typically 20 to 30% too narrow, by our tests.", "With spin–orbit coupling a gap in r²SCAN is usually too narrow, so it needn't be nearer the real one than the gap without."], "caution": "Some of these results are doubtful; see the notes after them.", "values": {"filled_shells": {"Cs 5p": {"electrons_per_atom": 6.0, "centre_eV": -6.39, "lower_mark_eV": -6.7, "upper_mark_eV": -5.7}, "Re 5d": {"electrons_per_atom": 6.1, "centre_eV": -1.11, "lower_mark_eV": -1.7, "upper_mark_eV": -0.2}, "H 1s": {"electrons_per_atom": 1.2, "centre_eV": -1.11, "lower_mark_eV": -4.3, "upper_mark_eV": -0.1}}, "shares_within_0.3_eV_of_the_valence_band_top_percent": {"H 1s": 62, "Re 5d": 31, "the rest": 6}, "shares_within_0.3_eV_of_the_conduction_band_bottom_percent": {"H 1s": 26, "Re 5d": 19, "the rest": 55}, "shares_of_the_highest_filled_state_percent": {"H 1s": 75, "Re 5d": 19, "the rest": 6}, "shares_of_the_lowest_empty_state_percent": {"H 1s": 12, "Re 5d": 11, "the rest": 77}}, "structure": {"cell": {"a": 10.444, "c": 6.03}, "sites": [["Cs", "3f", 0.41, 0, 0], ["Cs", "3g", 0.7385, 0, 0.5], ["Re", "1a", 0, 0, 0], ["Re", "2d", "1/3", "2/3", 0.5], ["H", "3f", 0.8396, 0, 0], ["H", "6i", 0.1155, 0, 0.1976], ["H", "6k", 0.158, 0.5275, 0.5], ["H", "12l", 0.235, 0.6925, 0.2976]], "relaxed_in": "r²SCAN", "starting_structure": "a guess, made by putting other elements into another crystal's structure, and relaxing or resizing it with learned potentials"}, "ground_state": {"method": "r²SCAN", "program": "our DFT code", "energy_above_hull_meV_per_atom": 0, "magnetic_order": "none"}, "notes_on_the_results": {"notes": ["The highest energy at which Cs 5p holds most of the states is −6.04 eV, and the next band begins 0.80 eV above that.", "The rest of the states lies in shells that aren't named, such as most elements' outer s, or in no orbital, as between the atoms. At the conduction-band bottom it is so large that the named shells are a poor description. Most metals' empty p shells aren't projected on, so their neighbours' counts and shares take in part of that weight.", "The remaining notes are on the crystal's structure and ground state.", "The crystal's relaxation began in space group Amm2 with 36 atoms in the primitive cell, and ended within 0.03 Å of the higher symmetry of space group P-62m."]}, "run_times": {"this_property": ["Our DFT code, r²SCAN single point with density of states (36 atoms, 36 k-points, 324-point k-mesh for the density of states): 87 s on 16 vCPUs (Intel Xeon)."]}}